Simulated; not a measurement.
{"material": "P6₃22 CaTa₄O₁₁(10-12) on R3m MoS₂(0001)", "family": "junctions of semiconductors and insulators", "design": {"substrate": "MoS2 R3m", "film": "CaTa4O11", "fit": 1}, "method": "One abrupt interface between two stoichiometric slabs in vacuum, at 0 K, with the film strained to the substrate. Indices are on the axes of each space group's standard setting. Each crystal was relaxed beforehand in r²SCAN+rVV10 in VASP. The learned potential PET-MAD ranked its faces and endings, and with D3 chose the arrangement, and but for magnetic metals and some other magnets set the film's thinning and inner displacements and each slab's far face, which DFT holds as they are. r²SCAN+rVV10 in our DFT code (PAW, 480 eV, dipole correction) relaxed up to 6 Å on each side of the interface, and the same atoms of each slab alone, for up to three pairs of endings. The values are those of the pair with the highest work of separation less the cost of its two cuts, which is the potential's less what the bare slabs gain in DFT. Band edges are those of the unstrained bulk crystals in HSE06, plus any spin–orbit shift from r²SCAN in VASP, lined up by the atoms' potentials in each slab's middle, and followed to the interface along any field there.", "check_against_measurements": {"summary": "The valence offsets were compared with published measurements on 103 pairs, whatever face was measured, and the conduction offsets on 40, many of them derived from measured gaps. They were 0.91 and 0.93 eV off (root mean square). Half of the valence offsets were within 0.38 eV, but 19 missed by over 1 eV, and the worst by 3.9 eV. Sorted afterwards, those with a face that is said to be made neutral by a partly filled plane, or with a warning of a field, did no better than predicting no change, and those with a gap of over 6 eV were about 1.2 eV off. The work and the dipole are unchecked. About a fifth of the library was added after this comparison: most of its magnets, ordered alloys and semimetals, every crystal of over 24 atoms, and those with Pr, Nd or a noble gas.", "properties": {"valence offset": {"bar": "missed, with a mean error in a change of 0.92 eV, against a bar of 0.35 and 1.76 for predicting no change", "least_change_taken_as_resolved": "0.95 eV"}, "conduction offset": {"bar": "missed, with a mean error in a change of 0.70 eV, against a bar of 0.35 and 1.42 for predicting no change", "least_change_taken_as_resolved": "0.95 eV"}}}, "known_limit": "Our DFT code often warns that a k-mesh, which is shifted off Γ, lacks the crystal's symmetry. For 107 bulk crystals with that warning, the HSE06 gaps were within 0.1 eV of VASP's. Its effect on the slabs is untested.", "warnings": ["Only those faces of CaTa₄O₁₁ that have small cells were tried, so it may have one of lower energy.", "Nothing tests how far the two crystals would react in time, or whether this interface could be grown. Other faces, endings or oxygen contents can give very different values."], "caution": "Some of these results are doubtful; see the notes after them.", "substrate": {"formula": "MoS2", "space_group": "R3m", "lattice_lengths_A": [3.178, 3.178, 18.608], "face": "(0001)", "cells_in_the_ending": 1, "outer_planes_before_relaxing": "S, Mo at 1.6 Å", "on_the_relaxed_bare_face": "each element's outermost atom lies at a depth of 0.0 Å for S and 1.6 Å for Mo", "hse06_gap_eV": 1.41, "r2scan_rvv10_gap_without_spin_orbit_coupling_eV": 1.02, "spin_orbit_coupling_included": true, "bare_ionisation_energy_eV": 5.74, "bare_electron_affinity_eV": 4.33}, "film": {"formula": "CaTa4O11", "space_group": "P6_322", "lattice_lengths_A": [6.202, 6.202, 12.276], "face": "(10-12)", "cells_in_the_ending": 1, "outer_planes_before_relaxing": "Ta₂O₂, O₆ at 0.6 Å, CaTaO at 1.0 Å, Ta₂O₃ at 1.6 Å", "on_the_relaxed_bare_face": "each element's outermost atom lies at a depth of 0.0 Å for O, 0.8 Å for Ta and 1.1 Å for Ca", "note": "The lattice lengths are the unstrained crystal's, and the bare levels the strained film's.", "hse06_gap_eV": 4.95, "r2scan_rvv10_gap_without_spin_orbit_coupling_eV": 4.12, "spin_orbit_coupling_included": true, "bare_ionisation_energy_eV": 7.93, "bare_electron_affinity_eV": 2.98}, "fit": "1 cell of CaTa₄O₁₁(10-12) on 12 of MoS₂(0001), with [1-210] along [1-210], in 104.9 Å² and 304 atoms; the film is strained by +2.5% and +1.2% in the plane and −1.6% along its normal", "values": {"valence_offset_eV": -1.49, "conduction_offset_eV": 2.05, "work_of_separation_J_per_m2": 0.26, "shortest_distance_across_A": 2.84, "interface_dipole_eV": 0.71, "alignment": "straddling (type I), with the lower conduction edge in MoS₂ and the higher valence edge in MoS₂"}, "standard_errors": {}, "definitions": {"valence_offset_eV": "The film's valence edge less the substrate's.", "conduction_offset_eV": "The film's conduction edge less the substrate's.", "work_of_separation_J_per_m2": "The energy to part the interface into two relaxed slabs, with the film still strained.", "shortest_distance_across_A": "The shortest distance between an atom of the substrate and one of the film.", "interface_dipole_eV": "How far joining raises the film's levels against the substrate's, from where a common vacuum level puts them."}, "search": ["the learned potential PET-MAD, with D3's dispersion, relaxed 32 placings, and has a work of separation of 0.35 J/m² for this one", "MoS₂ ends, before relaxing and in one cell of its face, in S, Mo at 1.6 Å", "CaTa₄O₁₁ ends, before relaxing and in one cell of its face, in Ta₂O₂, O₆ at 0.6 Å, CaTaO at 1.0 Å, Ta₂O₃ at 1.6 Å", "CaTa₄O₁₁ is chiral, and the search may have laid it in either hand"], "other_endings": [], "bonding": "shortest distance across 2.84 Å (Ta–S, the film's atom first); contacts within 1.17 times their covalent radii and 0.7 Å of both atoms' shortest: Ta–S 1.9 per nm² at 2.84–2.89 Å", "structure": {"cell_A": [[-6.355, 0.0, 0.0], [0.0, -16.511, 0.0], [0.0, 0.0, 56.0]], "symbols": "S Mo S S Mo S S Mo S S Mo S S Mo S S Mo S S Mo S S Mo S S Mo S S Mo S S Mo S S Mo S S Mo S S Mo S S Mo S S Mo S S Mo S S Mo S S Mo S S Mo S S Mo S S Mo S S Mo S S Mo S S Mo S S Mo S S Mo S S Mo S S Mo S S Mo S S Mo S S Mo S S Mo S S Mo S S Mo S S Mo S S Mo S S Mo S S Mo S S Mo S S Mo S S Mo S S Mo S S Mo S S Mo S S Mo S S Mo S S Mo S O O Ta Ta O O O O O O Ca Ta O O Ta Ta O O O O Ca Ta O O O O O O Ta Ta O O O O Ta Ta O O O O O O Ca Ta O O Ta Ta O O O O Ca Ta O O O O O O Ta Ta O O O O Ta Ta O O O O O O Ca Ta O O Ta Ta O O O O Ca Ta O O O O O O Ta Ta O O O O Ta Ta O O O O O O Ca Ta O O Ta Ta O O O O Ca Ta O O O O O O Ta Ta O O O O Ta Ta O O O O O O Ca Ta O O Ta Ta O O O O Ca Ta O O O O O O Ta Ta O O", "substrate_atoms": 144, "positions_from_the_learned_potential_A": [[-3.18, -12.83, 6.6], [-3.18, -11.0, 8.16], [-3.18, -12.83, 9.71], [-4.77, -13.76, 12.75], [-4.77, -11.92, 14.3], [-4.77, -13.76, 15.85], [-4.77, -11.92, 18.95], [-3.18, -12.84, 20.5], [-4.77, -11.92, 22.06], [-3.15, -12.85, 25.08], [-3.15, -11.03, 26.64], [-3.14, -12.87, 28.18], [-0.0, -12.83, 6.6], [-0.0, -11.0, 8.16], [-0.0, -12.83, 9.71], [-1.59, -13.76, 12.75], [-1.59, -11.92, 14.3], [-1.59, -13.76, 15.85], [-1.59, -11.92, 18.95], [-0.0, -12.84, 20.5], [-1.59, -11.92, 22.06], [-6.32, -12.85, 25.07], [-6.31, -11.03, 26.64], [-6.32, -12.86, 28.19], [-1.59, -10.08, 6.6], [-1.59, -8.25, 8.16], [-1.59, -10.08, 9.71], [-3.18, -11.01, 12.75], [-3.18, -9.17, 14.3], [-3.18, -11.01, 15.85], [-3.18, -9.17, 18.95], [-1.59, -10.09, 20.5], [-3.18, -9.17, 22.06], [-1.55, -10.11, 25.09], [-1.57, -8.26, 26.62], [-1.54, -10.09, 28.19], [-3.18, -7.33, 6.6], [-3.18, -5.5, 8.16], [-3.18, -7.33, 9.71], [-4.77, -8.26, 12.75], [-4.77, -6.42, 14.3], [-4.77, -8.26, 15.85], [-4.77, -6.42, 18.95], [-3.18, -7.34, 20.5], [-4.77, -6.42, 22.06], [-3.16, -7.36, 25.06], [-3.18, -5.52, 26.61], [-3.17, -7.34, 28.17], [-4.77, -10.08, 6.6], [-4.77, -8.25, 8.16], [-4.77, -10.08, 9.71], [0.0, -11.01, 12.75], [-0.0, -9.17, 14.3], [-6.36, -11.01, 15.85], [0.0, -9.17, 18.95], [-4.77, -10.09, 20.5], [-6.36, -9.17, 22.06], [-4.73, -10.12, 25.07], [-4.75, -8.28, 26.62], [-4.72, -10.11, 28.18], [-0.0, -7.33, 6.6], [-0.0, -5.5, 8.16], [-0.0, -7.33, 9.71], [-1.59, -8.26, 12.75], [-1.59, -6.42, 14.3], [-1.59, -8.26, 15.85], [-1.59, -6.42, 18.95], [-0.0, -7.34, 20.5], [-1.59, -6.42, 22.06], [-6.34, -7.36, 25.05], [-0.02, -5.51, 26.58], [-6.35, -7.32, 28.15], [-1.59, -4.58, 6.6], [-1.59, -2.74, 8.16], [-1.59, -4.58, 9.71], [-3.18, -5.5, 12.75], [-3.18, -3.67, 14.3], [-3.18, -5.5, 15.85], [-3.18, -3.67, 18.95], [-1.59, -4.59, 20.5], [-3.18, -3.67, 22.06], [-1.61, -4.59, 25.04], [-1.61, -2.77, 26.62], [-1.6, -4.61, 28.16], [-3.18, -1.83, 6.6], [-3.18, -16.5, 8.16], [-3.18, -1.82, 9.71], [-4.77, -2.75, 12.75], [-4.77, -0.92, 14.3], [-4.77, -2.75, 15.85], [-4.77, -0.92, 18.95], [-3.18, -1.83, 20.5], [-4.77, -0.92, 22.06], [-3.18, -1.85, 25.06], [-3.17, -0.02, 26.62], [-3.19, -1.86, 28.16], [-4.77, -4.58, 6.6], [-4.77, -2.74, 8.16], [-4.77, -4.58, 9.71], [0.0, -5.5, 12.75], [-0.0, -3.67, 14.3], [-6.36, -5.5, 15.85], [0.0, -3.67, 18.95], [-4.77, -4.59, 20.5], [-6.36, -3.67, 22.06], [-4.77, -4.59, 25.05], [-4.77, -2.77, 26.62], [-4.8, -4.62, 28.14], [-0.0, -1.83, 6.6], [-0.0, -16.5, 8.16], [-0.0, -1.82, 9.71], [-1.59, -2.75, 12.75], [-1.59, -0.92, 14.3], [-1.59, -2.75, 15.85], [-1.59, -0.92, 18.95], [-0.0, -1.83, 20.5], [-1.59, -0.92, 22.06], [-0.01, -1.85, 25.07], [-6.35, -0.0, 26.61], [-0.01, -1.84, 28.17], [-1.59, -15.58, 6.6], [-1.59, -13.75, 8.16], [-1.59, -15.58, 9.71], [-3.18, 0.0, 12.75], [-3.18, -14.68, 14.3], [-3.18, -16.51, 15.85], [-3.18, -14.68, 18.95], [-1.59, -15.59, 20.5], [-3.18, -14.68, 22.06], [-1.58, -15.6, 25.06], [-1.56, -13.77, 26.62], [-1.57, -15.6, 28.16], [-4.77, -15.58, 6.6], [-4.77, -13.75, 8.16], [-4.77, -15.58, 9.71], [-0.0, 0.0, 12.75], [-0.0, -14.68, 14.3], [-6.36, -16.51, 15.85], [0.0, -14.68, 18.95], [-4.77, -15.59, 20.5], [-6.36, -14.68, 22.06], [-4.75, -15.6, 25.06], [-4.74, -13.78, 26.63], [-4.76, -15.61, 28.17], [-5.91, -10.2, 49.4], [-3.17, -4.02, 49.31], [-1.11, -9.45, 48.75], [-0.08, -1.08, 48.75], [-3.95, -15.2, 49.08], [-1.76, -1.7, 49.25], [-4.73, -12.45, 48.95], [-4.29, -6.96, 48.92], [-4.74, -1.72, 49.23], [-2.91, -10.01, 49.16], [-2.3, -5.84, 48.35], [-5.24, -14.17, 48.38], [-0.26, -15.73, 48.53], [-0.79, -7.65, 48.44], [-4.38, -10.7, 48.08], [-3.28, -2.63, 48.22], [-1.1, -10.17, 47.13], [-0.08, -1.87, 47.16], [-0.76, -13.33, 47.72], [-0.03, -5.34, 47.46], [-2.38, -15.36, 47.23], [-5.27, -7.01, 47.43], [-3.1, -11.64, 46.89], [-4.54, -3.43, 46.87], [-4.45, -14.29, 46.7], [-4.82, -9.03, 47.15], [-2.09, -3.78, 46.94], [-3.77, -6.07, 46.6], [-0.16, -3.72, 46.34], [-1.12, -12.04, 46.37], [-2.78, -1.14, 46.56], [-5.47, -11.58, 46.48], [-2.31, -13.36, 45.48], [-6.02, -7.19, 45.38], [-4.32, -12.85, 45.29], [-3.38, -4.62, 45.33], [-0.75, -2.46, 44.93], [-5.42, -4.48, 44.9], [-1.7, -15.84, 44.95], [-1.16, -10.84, 44.79], [-1.47, -5.06, 44.96], [-6.27, -13.26, 44.94], [-5.53, -9.36, 44.63], [-2.29, -1.25, 44.66], [-3.32, -2.95, 44.37], [-3.9, -11.39, 44.17], [-1.33, -14.22, 43.91], [-0.09, -5.96, 43.91], [-4.03, -14.22, 43.91], [-3.72, -5.96, 43.91], [-3.9, -0.52, 43.66], [-3.32, -8.97, 43.45], [-5.47, -2.43, 43.26], [-2.29, -10.67, 43.26], [-6.25, -15.12, 42.92], [-1.5, -6.86, 42.91], [-1.23, -1.18, 42.89], [-1.73, -12.57, 42.9], [-5.46, -7.45, 42.86], [-0.68, -9.62, 42.69], [-3.44, -7.26, 42.49], [-4.32, -15.52, 42.49], [-6.03, -4.72, 42.46], [-2.29, -15.09, 42.33], [-5.47, -0.41, 41.51], [-2.85, -10.79, 41.38], [-1.14, -16.5, 41.35], [-0.26, -8.24, 41.36], [-3.86, -5.89, 41.15], [-2.28, -8.06, 40.99], [-4.91, -2.93, 40.95], [-4.41, -14.31, 40.96], [-4.68, -8.64, 40.94], [-3.08, -0.38, 40.93], [-2.29, -13.08, 40.59], [-5.46, -4.83, 40.58], [-0.14, -6.53, 40.39], [-0.72, -14.98, 40.19], [-4.51, -1.28, 39.94], [-3.27, -9.54, 39.94], [-0.85, -1.28, 39.94], [-0.54, -9.54, 39.93], [-0.72, -4.11, 39.68], [-0.14, -12.55, 39.48], [-2.29, -6.01, 39.28], [-5.46, -14.25, 39.29], [-3.07, -2.19, 38.94], [-4.67, -10.44, 38.93], [-4.41, -4.76, 38.92], [-4.9, -16.15, 38.92], [-2.28, -11.03, 38.88], [-3.86, -13.2, 38.72], [-0.26, -10.84, 38.51], [-1.14, -2.59, 38.52], [-2.85, -8.3, 38.49], [-5.47, -2.16, 38.36], [-2.29, -3.99, 37.54], [-6.03, -14.37, 37.41], [-4.32, -3.57, 37.38], [-3.44, -11.82, 37.39], [-0.68, -9.47, 37.17], [-5.46, -11.64, 37.01], [-1.73, -6.51, 36.97], [-1.24, -1.38, 36.98], [-1.5, -12.22, 36.96], [-6.26, -3.96, 36.96], [-5.47, -0.15, 36.62], [-2.29, -8.41, 36.61], [-3.32, -10.11, 36.42], [-3.9, -2.04, 36.21], [-1.33, -4.87, 35.96], [-0.09, -13.12, 35.96], [-4.03, -4.87, 35.96], [-3.72, -13.12, 35.96], [-3.9, -7.69, 35.7], [-3.33, -16.14, 35.49], [-5.53, -9.71, 35.25], [-2.29, -1.33, 35.22], [-6.28, -5.83, 34.94], [-1.48, -14.03, 34.92], [-1.19, -8.26, 35.05], [-1.69, -3.23, 34.92], [-5.43, -14.6, 34.96], [-0.72, -0.16, 34.9], [-3.39, -14.46, 34.54], [-4.32, -6.23, 34.57], [-6.03, -11.89, 34.49], [-2.32, -5.7, 34.39], [-5.5, -7.52, 33.43], [-2.79, -1.42, 33.33], [-1.14, -7.03, 33.48], [-0.18, -15.37, 33.52], [-3.79, -13.02, 33.26], [-2.13, -15.28, 32.96], [-4.84, -10.06, 32.8], [-4.49, -4.8, 33.17], [-4.57, -15.67, 33.03], [-3.13, -7.41, 33.01], [-2.34, -3.73, 32.67], [-5.31, -12.07, 32.47], [-0.06, -13.73, 32.4], [-0.75, -5.72, 32.17], [-4.43, -8.4, 31.85], [-3.29, -16.48, 31.7], [-1.13, -8.82, 32.6], [-0.17, -0.59, 32.53], [-0.83, -11.39, 31.49], [-0.21, -3.31, 31.36], [-2.34, -13.22, 31.47], [-5.21, -4.88, 31.46], [-3.01, -9.07, 30.76], [-4.71, -0.85, 30.69], [-4.35, -12.06, 30.95], [-4.74, -6.63, 30.95], [-1.88, -0.96, 30.63], [-3.83, -3.88, 30.86], [-0.12, -1.49, 30.97], [-1.17, -9.65, 31.0], [-3.17, -15.07, 30.59], [-5.88, -8.92, 30.52]], "relaxed_positions_A": [[-3.18, -12.83, 6.6], [-3.18, -11.0, 8.16], [-3.18, -12.83, 9.71], [-4.77, -13.76, 12.75], [-4.77, -11.92, 14.3], [-4.77, -13.76, 15.85], [-4.77, -11.92, 18.95], [-3.18, -12.84, 20.5], [-4.77, -11.92, 22.06], [-3.15, -12.84, 25.12], [-3.15, -11.02, 26.68], [-3.14, -12.85, 28.22], [-0.0, -12.83, 6.6], [-0.0, -11.0, 8.16], [-0.0, -12.83, 9.71], [-1.59, -13.76, 12.75], [-1.59, -11.92, 14.3], [-1.59, -13.76, 15.85], [-1.59, -11.92, 18.95], [0.0, -12.84, 20.5], [-1.59, -11.92, 22.06], [-6.32, -12.84, 25.12], [-6.31, -11.02, 26.68], [-6.33, -12.86, 28.24], [-1.59, -10.08, 6.6], [-1.59, -8.25, 8.16], [-1.59, -10.08, 9.71], [-3.18, -11.01, 12.75], [-3.18, -9.17, 14.3], [-3.18, -11.01, 15.85], [-3.18, -9.17, 18.95], [-1.59, -10.09, 20.5], [-3.18, -9.17, 22.06], [-1.55, -10.1, 25.13], [-1.57, -8.25, 26.66], [-1.54, -10.09, 28.23], [-3.18, -7.33, 6.6], [-3.18, -5.5, 8.16], [-3.18, -7.33, 9.71], [-4.77, -8.26, 12.75], [-4.77, -6.42, 14.3], [-4.77, -8.26, 15.85], [-4.77, -6.42, 18.95], [-3.18, -7.34, 20.5], [-4.77, -6.42, 22.06], [-3.17, -7.35, 25.1], [-3.18, -5.51, 26.64], [-3.17, -7.33, 28.2], [-4.77, -10.08, 6.6], [-4.77, -8.25, 8.16], [-4.77, -10.08, 9.71], [0.0, -11.01, 12.75], [0.0, -9.17, 14.3], [-6.36, -11.01, 15.85], [0.0, -9.17, 18.95], [-4.77, -10.09, 20.5], [-6.36, -9.17, 22.06], [-4.73, -10.1, 25.11], [-4.75, -8.26, 26.66], [-4.72, -10.1, 28.22], [-0.0, -7.33, 6.6], [-0.0, -5.5, 8.16], [-0.0, -7.33, 9.71], [-1.59, -8.26, 12.75], [-1.59, -6.42, 14.3], [-1.59, -8.26, 15.85], [-1.59, -6.42, 18.95], [0.0, -7.34, 20.5], [-1.59, -6.42, 22.06], [-6.35, -7.36, 25.09], [-0.01, -5.5, 26.61], [-6.34, -7.3, 28.18], [-1.59, -4.58, 6.6], [-1.59, -2.74, 8.16], [-1.59, -4.58, 9.71], [-3.18, -5.5, 12.75], [-3.18, -3.67, 14.3], [-3.18, -5.5, 15.85], [-3.18, -3.67, 18.95], [-1.59, -4.59, 20.5], [-3.18, -3.67, 22.06], [-1.61, -4.58, 25.08], [-1.61, -2.76, 26.66], [-1.6, -4.6, 28.2], [-3.18, -1.83, 6.6], [-3.18, -16.5, 8.16], [-3.18, -1.82, 9.71], [-4.77, -2.75, 12.75], [-4.77, -0.92, 14.3], [-4.77, -2.75, 15.85], [-4.77, -0.92, 18.95], [-3.18, -1.83, 20.5], [-4.77, -0.92, 22.06], [-3.18, -1.83, 25.1], [-3.17, -0.0, 26.66], [-3.19, -1.85, 28.2], [-4.77, -4.58, 6.6], [-4.77, -2.74, 8.16], [-4.77, -4.58, 9.71], [0.0, -5.5, 12.75], [0.0, -3.67, 14.3], [-6.36, -5.5, 15.85], [0.0, -3.67, 18.95], [-4.77, -4.59, 20.5], [-6.36, -3.67, 22.06], [-4.77, -4.58, 25.08], [-4.76, -2.76, 26.65], [-4.8, -4.61, 28.18], [-0.0, -1.83, 6.6], [-0.0, -16.5, 8.16], [-0.0, -1.82, 9.71], [-1.59, -2.75, 12.75], [-1.59, -0.92, 14.3], [-1.59, -2.75, 15.85], [-1.59, -0.92, 18.95], [0.0, -1.83, 20.5], [-1.59, -0.92, 22.06], [-0.01, -1.83, 25.11], [-6.34, 0.01, 26.65], [-0.01, -1.84, 28.2], [-1.59, -15.58, 6.6], [-1.59, -13.75, 8.16], [-1.59, -15.58, 9.71], [-3.18, 0.0, 12.75], [-3.18, -14.68, 14.3], [-3.18, -16.51, 15.85], [-3.18, -14.68, 18.95], [-1.59, -15.59, 20.5], [-3.18, -14.68, 22.06], [-1.58, -15.59, 25.1], [-1.56, -13.76, 26.66], [-1.57, -15.59, 28.21], [-4.77, -15.58, 6.6], [-4.77, -13.75, 8.16], [-4.77, -15.58, 9.71], [0.0, 0.0, 12.75], [0.0, -14.68, 14.3], [-6.36, -16.51, 15.85], [0.0, -14.68, 18.95], [-4.77, -15.59, 20.5], [-6.36, -14.68, 22.06], [-4.75, -15.59, 25.11], [-4.74, -13.76, 26.68], [-4.76, -15.6, 28.21], [-5.91, -10.22, 49.43], [-3.17, -4.04, 49.34], [-1.11, -9.46, 48.78], [-0.08, -1.09, 48.78], [-3.95, -15.22, 49.11], [-1.75, -1.72, 49.28], [-4.73, -12.46, 48.97], [-4.29, -6.98, 48.95], [-4.73, -1.73, 49.26], [-2.91, -10.03, 49.19], [-2.3, -5.86, 48.38], [-5.24, -14.19, 48.41], [-0.26, -15.75, 48.55], [-0.79, -7.67, 48.47], [-4.38, -10.72, 48.1], [-3.28, -2.65, 48.25], [-1.1, -10.19, 47.16], [-0.08, -1.89, 47.19], [-0.76, -13.35, 47.75], [-0.03, -5.36, 47.48], [-2.38, -15.37, 47.26], [-5.27, -7.02, 47.46], [-3.1, -11.65, 46.92], [-4.54, -3.45, 46.89], [-4.45, -14.3, 46.73], [-4.82, -9.05, 47.18], [-2.09, -3.79, 46.97], [-3.77, -6.09, 46.62], [-0.15, -3.73, 46.36], [-1.12, -12.06, 46.4], [-2.78, -1.16, 46.58], [-5.47, -11.59, 46.51], [-2.31, -13.38, 45.5], [-6.02, -7.2, 45.41], [-4.32, -12.87, 45.32], [-3.38, -4.64, 45.36], [-0.75, -2.47, 44.96], [-5.42, -4.49, 44.93], [-1.7, -15.86, 44.98], [-1.16, -10.86, 44.82], [-1.47, -5.08, 44.99], [-6.27, -13.27, 44.97], [-5.53, -9.38, 44.65], [-2.29, -1.26, 44.69], [-3.32, -2.96, 44.4], [-3.9, -11.41, 44.19], [-1.33, -14.23, 43.94], [-0.09, -5.98, 43.94], [-4.03, -14.23, 43.94], [-3.72, -5.98, 43.94], [-3.9, -0.54, 43.69], [-3.32, -8.99, 43.48], [-5.47, -2.44, 43.29], [-2.29, -10.69, 43.29], [-6.25, -15.14, 42.95], [-1.5, -6.88, 42.93], [-1.23, -1.2, 42.92], [-1.73, -12.59, 42.93], [-5.46, -7.46, 42.89], [-0.68, -9.63, 42.72], [-3.44, -7.27, 42.51], [-4.32, -15.53, 42.52], [-6.02, -4.73, 42.49], [-2.29, -15.11, 42.36], [-5.47, -0.42, 41.54], [-2.85, -10.8, 41.41], [-1.14, -16.51, 41.38], [-0.26, -8.26, 41.39], [-3.86, -5.9, 41.18], [-2.28, -8.07, 41.01], [-4.91, -2.95, 40.97], [-4.41, -14.33, 40.99], [-4.68, -8.66, 40.96], [-3.08, -0.39, 40.96], [-2.29, -13.09, 40.62], [-5.46, -4.84, 40.61], [-0.14, -6.55, 40.42], [-0.72, -14.99, 40.22], [-4.51, -1.3, 39.96], [-3.27, -9.56, 39.96], [-0.85, -1.3, 39.96], [-0.54, -9.56, 39.96], [-0.72, -4.12, 39.71], [-0.14, -12.57, 39.5], [-2.29, -6.02, 39.31], [-5.46, -14.27, 39.31], [-3.07, -2.21, 38.97], [-4.67, -10.46, 38.96], [-4.41, -4.78, 38.94], [-4.9, -16.17, 38.95], [-2.28, -11.04, 38.91], [-3.86, -13.21, 38.75], [-0.26, -10.85, 38.54], [-1.14, -2.6, 38.54], [-2.85, -8.31, 38.52], [-5.47, -2.18, 38.38], [-2.29, -4.0, 37.57], [-6.03, -14.38, 37.43], [-4.32, -3.58, 37.4], [-3.44, -11.84, 37.41], [-0.68, -9.48, 37.2], [-5.46, -11.65, 37.04], [-1.73, -6.53, 37.0], [-1.23, -1.4, 37.01], [-1.5, -12.24, 36.99], [-6.26, -3.97, 36.98], [-5.47, -0.16, 36.64], [-2.29, -8.42, 36.64], [-3.32, -10.13, 36.44], [-3.9, -2.06, 36.24], [-1.33, -4.88, 35.99], [-0.09, -13.14, 35.99], [-4.03, -4.88, 35.99], [-3.72, -13.14, 35.99], [-3.9, -7.7, 35.73], [-3.31, -16.15, 35.52], [-5.52, -9.73, 35.29], [-2.29, -1.33, 35.25], [-6.28, -5.85, 34.96], [-1.47, -14.05, 34.94], [-1.2, -8.26, 35.07], [-1.69, -3.24, 34.95], [-5.42, -14.62, 34.99], [-0.72, -0.17, 34.91], [-3.39, -14.47, 34.56], [-4.32, -6.25, 34.6], [-6.03, -11.92, 34.51], [-2.32, -5.7, 34.41], [-5.5, -7.54, 33.45], [-2.8, -1.42, 33.36], [-1.14, -7.04, 33.51], [-0.18, -15.37, 33.55], [-3.8, -13.01, 33.3], [-2.13, -15.27, 32.98], [-4.84, -10.07, 32.81], [-4.5, -4.81, 33.2], [-4.56, -15.68, 33.07], [-3.14, -7.41, 33.05], [-2.36, -3.74, 32.71], [-5.3, -12.07, 32.49], [-0.04, -13.74, 32.42], [-0.75, -5.74, 32.17], [-4.44, -8.39, 31.87], [-3.29, -16.48, 31.73], [-1.15, -8.85, 32.66], [-0.17, -0.58, 32.56], [-0.82, -11.4, 31.52], [-0.24, -3.31, 31.43], [-2.33, -13.23, 31.53], [-5.23, -4.88, 31.51], [-3.0, -9.05, 30.78], [-4.71, -0.85, 30.71], [-4.34, -12.08, 30.97], [-4.73, -6.62, 30.97], [-1.86, -0.94, 30.63], [-3.87, -3.86, 30.88], [-0.12, -1.49, 31.02], [-1.17, -9.65, 31.06], [-3.18, -15.07, 30.62], [-5.91, -8.9, 30.54]], "largest_force_eV_per_A": 0.047}, "notes_on_the_results": {"warnings": ["Alone, the slab of CaTa₄O₁₁ has rearranged, moving an atom of O by 2.0 Å. Its bare levels are that slab's, and the work is measured against it."]}, "run_times": ["structure search with the learned potential PET-MAD and D3 (304 atoms): 921 s on 16 vCPUs (AMD EPYC).", "r²SCAN+rVV10 potentials and edges of a bulk crystal in our DFT code, 2 runs (3 to 32 atoms): 9 to 14 s each on 16 vCPUs (AMD EPYC).", "HSE06 band edges of a bulk crystal in our DFT code (3 atoms): 17 s on 16 vCPUs (AMD EPYC).", "HSE06 band edges of a bulk crystal in our DFT code (32 atoms): 20 s on 60 vCPUs (AMD EPYC).", "r²SCAN+rVV10 relaxation of a slab in our DFT code (304 atoms): 1,355 s on 60 vCPUs (Intel Xeon).", "r²SCAN+rVV10 single point of a slab in our DFT code (304 atoms): 464 s on 60 vCPUs (Intel Xeon).", "r²SCAN+rVV10 relaxation of a slab in our DFT code, 2 runs (144 to 160 atoms): 105 to 441 s each on 16 vCPUs (Intel Xeon).", "r²SCAN+rVV10 single point of a slab in our DFT code, 2 runs (144 to 160 atoms): 149 to 162 s each on 16 vCPUs (Intel Xeon)."]}